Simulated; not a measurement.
{"series": "Clusters of 4 atoms on monolayer MoSe₂", "what_changes": "the metal", "about": "These values are gathered from the members' own records, and the series may have further members that aren't given here. A pair of members is compared in the methods that have both. The methods disagree on it if two put it in opposite orders, each by more than any stated margin, and it's otherwise too close to tell if one is within that margin. Signs are counted likewise. A percentage is null where the mean size is within the margin. Agreement between methods doesn't show that they're right.", "quantities": [{"quantity": "heaped less flat, for the whole cluster (positive if flat is lower), in eV", "methods_and_checks": ["Slab DFT in our DFT code, on the lowest flat and heaped clusters that a search with learned potentials and DFT found. Each semilocal method relaxed those, and any hybrid's or VASP's values are single points. A positive binding is a gain. One that breaks or much stretches a bond of the slab counts as reacted, and is used only where no other was found, or where most clusters react. A cluster is heaped if an atom sits on top of others, or stands over 1.2 Å above one and clearly further from the slab, so an upright one counts. Any other is called flat, and can be tilted, puckered or even three-dimensional. Either may be a saddle. This method missed our own marks against measurements. In r²SCAN+rVV10, dimers' binding on metals had a median error of 47% (0.09 eV; always guessing the measured median gives 34%), too strong in 6 of 14, with the right sign in 10 of 11 changes over 0.1 eV. Lone atoms' binding, nearly all on metals, had a median error of 26% (0.53 eV; always guessing the measured median gives 15%), too strong in 21 of 26, with the right sign in 48 of 62 changes over 0.1 eV. Whether the flat cluster of six is the lower gave the observed wetting in 50 of 59 pairs, and wrongly said 'wets' in 9 and 'does not wet' in 0, while guessing that metals alone are wetted gets 50. No nitride, silica or passivated face was among these. The search can miss a form's lowest cluster, and the slab, its mesh or a sheet's cell can be too small. A search of twice the effort from another seed, on 25 random pairs whose surface mostly stays intact, ended over 0.1 eV lower for 8 of 129 structures and as much higher for 1 (by at most 1.2 eV, or 11% of that one's binding against free atoms). It found 6 forms that the first hadn't, and missed 3. With a denser mesh (and a metal one layer thicker) or a wider sheet, the binding per atom of 12 clusters of four against free atoms moved by at most 0.09 eV (2%). Heaped less flat moved by at most 0.11 eV (10% of its mean size), but for one case whose new search missed the lowest heap, by 2.0 eV."], "members": [{"member": "Ag", "note": "Its own record lists doubts.", "r²SCAN+rVV10": -0.16, "PBEsol": -0.2, "rev-vdW-DF2": -0.13, "HSE06+D3(BJ)": -0.09}, {"member": "Al", "note": "Its own record lists doubts.", "r²SCAN+rVV10": 0.63, "PBEsol": 0.59, "rev-vdW-DF2": 0.68, "HSE06+D3(BJ)": 0.74}, {"member": "Au", "note": "Its flat form's atoms differ in height by 0.9 Å, so that form isn't a level layer.", "r²SCAN+rVV10": -0.94, "PBEsol": -0.95, "rev-vdW-DF2": -0.86, "HSE06+D3(BJ)": -0.77}, {"member": "Bi", "note": "Its flat form's atoms differ in height by 1.0 Å, so that form isn't a level layer. Its own record lists doubts.", "r²SCAN+rVV10": -1.51, "rev-vdW-DF2": -1.61, "HSE06+D3(BJ)": -1.51}, {"member": "Co", "note": "A reacted structure lies 2.7 eV lower in r²SCAN+rVV10. Its own record lists doubts.", "r²SCAN+rVV10": -0.7, "PBEsol": -1.5, "rev-vdW-DF2": -1.03, "HSE06+D3(BJ)": 0.23}, {"member": "Cu", "r²SCAN+rVV10": 0.08, "PBEsol": 0.04, "rev-vdW-DF2": 0.01, "HSE06+D3(BJ)": 0.06}, {"member": "Fe", "note": "Its flat form's atoms differ in height by 1.2 Å, so that form isn't a level layer. A reacted structure lies 2.8 eV lower in r²SCAN+rVV10. Its own record lists doubts.", "r²SCAN+rVV10": -0.38, "PBEsol": -0.8, "rev-vdW-DF2": -0.58, "HSE06+D3(BJ)": 0.04}, {"member": "In", "note": "Its own record lists doubts.", "r²SCAN+rVV10": 0.72, "PBEsol": 0.58, "rev-vdW-DF2": 0.64, "HSE06+D3(BJ)": 0.75, "r²SCAN+rVV10 in VASP": 0.72}, {"member": "Ir", "note": "Its own record lists doubts.", "r²SCAN+rVV10": -0.82, "PBEsol": -1.54, "rev-vdW-DF2": -0.96, "HSE06+D3(BJ)": -1.06}, {"member": "Mg", "note": "Its own record lists doubts.", "r²SCAN+rVV10": 0.03, "PBEsol": 0.14, "rev-vdW-DF2": 0.18, "HSE06+D3(BJ)": 0.24}, {"member": "Mn", "note": "Its own record lists doubts.", "r²SCAN+rVV10": -0.16, "PBEsol": -0.5, "rev-vdW-DF2": -0.39, "HSE06+D3(BJ)": -0.13}, {"member": "Mo", "note": "A reacted structure lies 3.5 eV lower in r²SCAN+rVV10. In PBEsol and rev-vdW-DF2 its lone adatom is another, from a wider search. Its own record lists doubts.", "r²SCAN+rVV10": -0.48, "PBEsol": -0.86, "rev-vdW-DF2": -0.62, "HSE06+D3(BJ)": -0.17}, {"member": "Nb", "note": "Its own record lists doubts.", "r²SCAN+rVV10": -0.64, "PBEsol": -0.6, "rev-vdW-DF2": -0.5, "HSE06+D3(BJ)": -0.75}, {"member": "Ni", "note": "A reacted structure lies 1.9 eV lower in r²SCAN+rVV10. Its own record lists doubts.", "r²SCAN+rVV10": -0.5, "PBEsol": -0.31, "rev-vdW-DF2": -0.53, "HSE06+D3(BJ)": -0.87}, {"member": "Pd", "note": "Its own record lists doubts.", "r²SCAN+rVV10": -0.09, "PBEsol": -0.1, "rev-vdW-DF2": -0.15, "HSE06+D3(BJ)": 0.17}, {"member": "Pt", "note": "Its own record lists doubts.", "r²SCAN+rVV10": -1.45, "rev-vdW-DF2": -1.29, "HSE06+D3(BJ)": -1.41}, {"member": "Re", "note": "A reacted structure lies 3.2 eV lower in r²SCAN+rVV10. Its own record lists doubts.", "r²SCAN+rVV10": -0.69, "PBEsol": -1.32, "rev-vdW-DF2": -0.75, "HSE06+D3(BJ)": -0.41}, {"member": "Rh", "note": "Its flat form's atoms differ in height by 0.8 Å, so that form isn't a level layer. Its own record lists doubts.", "r²SCAN+rVV10": -0.78, "PBEsol": -0.69, "rev-vdW-DF2": -0.64, "HSE06+D3(BJ)": -0.66}, {"member": "Ru", "note": "Its flat form's atoms differ in height by 0.9 Å, so that form isn't a level layer. Its own record lists doubts.", "r²SCAN+rVV10": -0.95, "PBEsol": -1.06, "rev-vdW-DF2": -0.99, "HSE06+D3(BJ)": -0.71}, {"member": "Sb", "note": "In PBEsol its lone adatom is another, from a wider search. Its own record lists doubts.", "r²SCAN+rVV10": -1.62, "PBEsol": -1.84, "rev-vdW-DF2": -1.66, "HSE06+D3(BJ)": -1.53}, {"member": "Ta", "note": "Its flat form's atoms differ in height by 0.9 Å, so that form isn't a level layer. A reacted structure lies 3.7 eV lower in r²SCAN+rVV10. Its own record lists doubts.", "r²SCAN+rVV10": -1.19, "PBEsol": -1.09, "rev-vdW-DF2": -0.88, "HSE06+D3(BJ)": -1.36}, {"member": "Ti", "note": "A reacted structure lies 5.2 eV lower in r²SCAN+rVV10. Its own record lists doubts.", "r²SCAN+rVV10": -0.24, "PBEsol": -0.18, "rev-vdW-DF2": -0.4, "HSE06+D3(BJ)": 0.07}, {"member": "W", "note": "A reacted structure lies 1.1 eV lower in r²SCAN+rVV10. Its own record lists doubts.", "r²SCAN+rVV10": -0.99, "PBEsol": -1.36, "rev-vdW-DF2": -1.06, "HSE06+D3(BJ)": -0.86}, {"member": "Zn", "r²SCAN+rVV10": -0.13, "PBEsol": -0.13, "rev-vdW-DF2": -0.04, "HSE06+D3(BJ)": 0.12}]}, {"quantity": "binding per atom, against lone adatoms, in eV", "methods_and_checks": ["Slab DFT in our DFT code, on the lowest flat and heaped clusters that a search with learned potentials and DFT found. Each semilocal method relaxed those, and any hybrid's or VASP's values are single points. A positive binding is a gain. One that breaks or much stretches a bond of the slab counts as reacted, and is used only where no other was found, or where most clusters react. A cluster is heaped if an atom sits on top of others, or stands over 1.2 Å above one and clearly further from the slab, so an upright one counts. Any other is called flat, and can be tilted, puckered or even three-dimensional. Either may be a saddle. This method missed our own marks against measurements. In r²SCAN+rVV10, dimers' binding on metals had a median error of 47% (0.09 eV; always guessing the measured median gives 34%), too strong in 6 of 14, with the right sign in 10 of 11 changes over 0.1 eV. Lone atoms' binding, nearly all on metals, had a median error of 26% (0.53 eV; always guessing the measured median gives 15%), too strong in 21 of 26, with the right sign in 48 of 62 changes over 0.1 eV. Whether the flat cluster of six is the lower gave the observed wetting in 50 of 59 pairs, and wrongly said 'wets' in 9 and 'does not wet' in 0, while guessing that metals alone are wetted gets 50. No nitride, silica or passivated face was among these. The search can miss a form's lowest cluster, and the slab, its mesh or a sheet's cell can be too small. A search of twice the effort from another seed, on 25 random pairs whose surface mostly stays intact, ended over 0.1 eV lower for 8 of 129 structures and as much higher for 1 (by at most 1.2 eV, or 11% of that one's binding against free atoms). It found 6 forms that the first hadn't, and missed 3. With a denser mesh (and a metal one layer thicker) or a wider sheet, the binding per atom of 12 clusters of four against free atoms moved by at most 0.09 eV (2%). Heaped less flat moved by at most 0.11 eV (10% of its mean size), but for one case whose new search missed the lowest heap, by 2.0 eV."], "members": [{"member": "Ag", "note": "Its own record lists doubts.", "r²SCAN+rVV10": 0.86, "PBEsol": 0.87, "rev-vdW-DF2": 0.82, "HSE06+D3(BJ)": 0.76}, {"member": "Al", "note": "Its own record lists doubts.", "r²SCAN+rVV10": 0.73, "PBEsol": 0.71, "rev-vdW-DF2": 0.65, "HSE06+D3(BJ)": 0.53}, {"member": "Au", "note": "Its flat form's atoms differ in height by 0.9 Å, so that form isn't a level layer.", "r²SCAN+rVV10": 1.26, "PBEsol": 1.2, "rev-vdW-DF2": 1.15, "HSE06+D3(BJ)": 1.12}, {"member": "Bi", "note": "Its flat form's atoms differ in height by 1.0 Å, so that form isn't a level layer. Its own record lists doubts.", "r²SCAN+rVV10": 1.81, "PBEsol": 2.14, "rev-vdW-DF2": 2.01, "HSE06+D3(BJ)": 1.82}, {"member": "Co", "note": "A reacted structure lies 2.7 eV lower in r²SCAN+rVV10. Its own record lists doubts.", "r²SCAN+rVV10": 0.64, "PBEsol": 0.63, "rev-vdW-DF2": 0.66, "HSE06+D3(BJ)": 0.65}, {"member": "Cu", "r²SCAN+rVV10": 0.7, "PBEsol": 0.69, "rev-vdW-DF2": 0.77, "HSE06+D3(BJ)": 0.63}, {"member": "Fe", "note": "Its flat form's atoms differ in height by 1.2 Å, so that form isn't a level layer. A reacted structure lies 2.8 eV lower in r²SCAN+rVV10. Its own record lists doubts.", "r²SCAN+rVV10": 0.84, "PBEsol": 0.93, "rev-vdW-DF2": 0.96, "HSE06+D3(BJ)": 0.75}, {"member": "In", "note": "Its own record lists doubts.", "r²SCAN+rVV10": 0.55, "PBEsol": 0.61, "rev-vdW-DF2": 0.52, "HSE06+D3(BJ)": 0.34}, {"member": "Ir", "note": "Its own record lists doubts.", "r²SCAN+rVV10": 1.36, "PBEsol": 1.37, "rev-vdW-DF2": 1.35, "HSE06+D3(BJ)": 1.2}, {"member": "Mg", "note": "Its own record lists doubts.", "r²SCAN+rVV10": 0.39, "PBEsol": 0.38, "rev-vdW-DF2": 0.26, "HSE06+D3(BJ)": 0.4}, {"member": "Mn", "note": "Its own record lists doubts.", "r²SCAN+rVV10": 0.72, "HSE06+D3(BJ)": 0.56}, {"member": "Mo", "note": "A reacted structure lies 3.5 eV lower in r²SCAN+rVV10. In PBEsol and rev-vdW-DF2 its lone adatom is another, from a wider search. Its own record lists doubts.", "r²SCAN+rVV10": 1.76, "PBEsol": 2.5, "rev-vdW-DF2": 2.46, "HSE06+D3(BJ)": 1.44}, {"member": "Nb", "note": "Its own record lists doubts.", "r²SCAN+rVV10": 1.8, "HSE06+D3(BJ)": 1.67}, {"member": "Ni", "note": "A reacted structure lies 1.9 eV lower in r²SCAN+rVV10. Its own record lists doubts.", "r²SCAN+rVV10": 0.09, "PBEsol": 0.06, "rev-vdW-DF2": 0.1, "HSE06+D3(BJ)": 0.13}, {"member": "Pd", "note": "Its own record lists doubts.", "r²SCAN+rVV10": 0.25, "PBEsol": 0.24, "rev-vdW-DF2": 0.26, "HSE06+D3(BJ)": 0.15}, {"member": "Pt", "note": "Its own record lists doubts.", "r²SCAN+rVV10": 0.9, "PBEsol": 0.73, "rev-vdW-DF2": 0.86, "HSE06+D3(BJ)": 0.67}, {"member": "Re", "note": "A reacted structure lies 3.2 eV lower in r²SCAN+rVV10. Its own record lists doubts.", "r²SCAN+rVV10": 2.66, "PBEsol": 3.0, "rev-vdW-DF2": 2.9, "HSE06+D3(BJ)": 2.33}, {"member": "Rh", "note": "Its flat form's atoms differ in height by 0.8 Å, so that form isn't a level layer. Its own record lists doubts.", "r²SCAN+rVV10": 0.74, "PBEsol": 0.72, "rev-vdW-DF2": 0.74, "HSE06+D3(BJ)": 0.57}, {"member": "Ru", "note": "Its flat form's atoms differ in height by 0.9 Å, so that form isn't a level layer. Its own record lists doubts.", "r²SCAN+rVV10": 1.16, "PBEsol": 1.37, "rev-vdW-DF2": 1.35, "HSE06+D3(BJ)": 0.76}, {"member": "Sb", "note": "In PBEsol its lone adatom is another, from a wider search. Its own record lists doubts.", "r²SCAN+rVV10": 2.15, "PBEsol": 2.36, "rev-vdW-DF2": 2.24, "HSE06+D3(BJ)": 2.08}, {"member": "Sn", "note": "Its flat form's atoms differ in height by 1.0 Å, so that form isn't a level layer. Its own record lists doubts.", "PBEsol": 1.53, "rev-vdW-DF2": 1.41, "HSE06+D3(BJ)": 1.35}, {"member": "Ta", "note": "Its flat form's atoms differ in height by 0.9 Å, so that form isn't a level layer. A reacted structure lies 3.7 eV lower in r²SCAN+rVV10. Its own record lists doubts.", "r²SCAN+rVV10": 2.5, "HSE06+D3(BJ)": 2.51}, {"member": "Ti", "note": "A reacted structure lies 5.2 eV lower in r²SCAN+rVV10. Its own record lists doubts.", "r²SCAN+rVV10": 1.02, "HSE06+D3(BJ)": 0.79}, {"member": "W", "note": "A reacted structure lies 1.1 eV lower in r²SCAN+rVV10. Its own record lists doubts.", "r²SCAN+rVV10": 2.77, "HSE06+D3(BJ)": 2.54}, {"member": "Zn", "r²SCAN+rVV10": 0.32, "PBEsol": 0.32, "rev-vdW-DF2": 0.14, "HSE06+D3(BJ)": 0.07}]}, {"quantity": "energy per atom over the bulk metal, in eV", "methods_and_checks": ["Slab DFT in our DFT code, on the lowest flat and heaped clusters that a search with learned potentials and DFT found. Each semilocal method relaxed those, and any hybrid's or VASP's values are single points. A positive binding is a gain. One that breaks or much stretches a bond of the slab counts as reacted, and is used only where no other was found, or where most clusters react. A cluster is heaped if an atom sits on top of others, or stands over 1.2 Å above one and clearly further from the slab, so an upright one counts. Any other is called flat, and can be tilted, puckered or even three-dimensional. Either may be a saddle. This method missed our own marks against measurements. In r²SCAN+rVV10, dimers' binding on metals had a median error of 47% (0.09 eV; always guessing the measured median gives 34%), too strong in 6 of 14, with the right sign in 10 of 11 changes over 0.1 eV. Lone atoms' binding, nearly all on metals, had a median error of 26% (0.53 eV; always guessing the measured median gives 15%), too strong in 21 of 26, with the right sign in 48 of 62 changes over 0.1 eV. Whether the flat cluster of six is the lower gave the observed wetting in 50 of 59 pairs, and wrongly said 'wets' in 9 and 'does not wet' in 0, while guessing that metals alone are wetted gets 50. No nitride, silica or passivated face was among these. The search can miss a form's lowest cluster, and the slab, its mesh or a sheet's cell can be too small. A search of twice the effort from another seed, on 25 random pairs whose surface mostly stays intact, ended over 0.1 eV lower for 8 of 129 structures and as much higher for 1 (by at most 1.2 eV, or 11% of that one's binding against free atoms). It found 6 forms that the first hadn't, and missed 3. With a denser mesh (and a metal one layer thicker) or a wider sheet, the binding per atom of 12 clusters of four against free atoms moved by at most 0.09 eV (2%). Heaped less flat moved by at most 0.11 eV (10% of its mean size), but for one case whose new search missed the lowest heap, by 2.0 eV."], "members": [{"member": "Ag", "note": "Its own record lists doubts.", "r²SCAN+rVV10": 1.46, "rev-vdW-DF2": 1.25}, {"member": "Al", "note": "Its own record lists doubts.", "r²SCAN+rVV10": 1.63, "PBEsol": 1.55}, {"member": "Au", "note": "Its flat form's atoms differ in height by 0.9 Å, so that form isn't a level layer.", "r²SCAN+rVV10": 1.52, "PBEsol": 1.42, "rev-vdW-DF2": 1.28}, {"member": "Co", "note": "A reacted structure lies 2.7 eV lower in r²SCAN+rVV10. Its own record lists doubts.", "r²SCAN+rVV10": 2.26, "PBEsol": 2.26, "rev-vdW-DF2": 2.18}, {"member": "Cu", "r²SCAN+rVV10": 1.82, "PBEsol": 1.76, "rev-vdW-DF2": 1.57}, {"member": "Fe", "note": "Its flat form's atoms differ in height by 1.2 Å, so that form isn't a level layer. A reacted structure lies 2.8 eV lower in r²SCAN+rVV10. Its own record lists doubts.", "r²SCAN+rVV10": 2.38, "PBEsol": 2.32, "rev-vdW-DF2": 2.23}, {"member": "Ir", "note": "Its own record lists doubts.", "r²SCAN+rVV10": 3.33, "PBEsol": 3.26, "rev-vdW-DF2": 3.2}, {"member": "Mg", "note": "Its own record lists doubts.", "r²SCAN+rVV10": 1.0, "PBEsol": 0.9, "rev-vdW-DF2": 0.75}, {"member": "Mo", "note": "A reacted structure lies 3.5 eV lower in r²SCAN+rVV10. In PBEsol and rev-vdW-DF2 its lone adatom is another, from a wider search. Its own record lists doubts.", "r²SCAN+rVV10": 3.26, "PBEsol": 3.17, "rev-vdW-DF2": 3.08}, {"member": "Nb", "note": "Its own record lists doubts.", "r²SCAN+rVV10": 2.79, "PBEsol": 2.8, "rev-vdW-DF2": 2.73}, {"member": "Ni", "note": "A reacted structure lies 1.9 eV lower in r²SCAN+rVV10. Its own record lists doubts.", "r²SCAN+rVV10": 1.92, "PBEsol": 1.8, "rev-vdW-DF2": 1.76}, {"member": "Pd", "note": "Its own record lists doubts.", "r²SCAN+rVV10": 1.71, "PBEsol": 1.61, "rev-vdW-DF2": 1.59}, {"member": "Pt", "note": "Its own record lists doubts.", "r²SCAN+rVV10": 2.24, "PBEsol": 2.25, "rev-vdW-DF2": 2.11}, {"member": "Re", "note": "A reacted structure lies 3.2 eV lower in r²SCAN+rVV10. Its own record lists doubts.", "r²SCAN+rVV10": 4.01, "PBEsol": 3.85, "rev-vdW-DF2": 3.79}, {"member": "Rh", "note": "Its flat form's atoms differ in height by 0.8 Å, so that form isn't a level layer. Its own record lists doubts.", "r²SCAN+rVV10": 2.36, "PBEsol": 2.42, "rev-vdW-DF2": 2.37}, {"member": "Ru", "note": "Its flat form's atoms differ in height by 0.9 Å, so that form isn't a level layer. Its own record lists doubts.", "r²SCAN+rVV10": 3.06, "PBEsol": 3.06, "rev-vdW-DF2": 3.01}, {"member": "Ta", "note": "Its flat form's atoms differ in height by 0.9 Å, so that form isn't a level layer. A reacted structure lies 3.7 eV lower in r²SCAN+rVV10. Its own record lists doubts.", "r²SCAN+rVV10": 3.3, "PBEsol": 3.23, "rev-vdW-DF2": 3.16}, {"member": "Ti", "note": "A reacted structure lies 5.2 eV lower in r²SCAN+rVV10. Its own record lists doubts.", "r²SCAN+rVV10": 1.88, "PBEsol": 1.93, "rev-vdW-DF2": 1.86}, {"member": "W", "note": "A reacted structure lies 1.1 eV lower in r²SCAN+rVV10. Its own record lists doubts.", "r²SCAN+rVV10": 4.0, "PBEsol": 3.82, "rev-vdW-DF2": 3.68}, {"member": "Zn", "r²SCAN+rVV10": 1.17, "PBEsol": 1.08, "rev-vdW-DF2": 0.8}]}]}